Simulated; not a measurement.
{"formula": "CaSbTe2F", "space_group": "P4/nmm", "property": "plasma frequency and Fermi velocity", "method": {"name": "r²SCAN+rVV10", "program": "The DFT code and BoltzTraP2 26.3.1", "known_error": "In our tests on 28 metals, its plasma frequencies missed the measured ones by 13% in the median and were mostly too high, most of all in the magnets Fe and FeSn, at 1.7 and 2.6 times the measured."}, "caution": "Some of these results are doubtful; see the notes after them.", "structure": {"origin_choice": 2, "cell": {"a": 4.192, "c": 15.173}, "sites": [["Ca", "2c", 0.25, 0.25, 0.0797], ["Sb", "2c", 0.25, 0.25, 0.6404], ["Te", "2c", 0.25, 0.25, 0.3959], ["Te", "2c", 0.25, 0.25, 0.8222], ["F", "2a", 0.75, 0.25, 0]], "relaxed_in": "r²SCAN+rVV10", "starting_structure": "a guess, made by putting other elements into a structure that a learned potential had relaxed, and scaling its cell"}, "values": {"plasma_frequency_eV": null, "rms_fermi_velocity_1e5_m_per_s": null, "resistivity_times_mean_free_path_1e-16_ohm_m2": null}, "ground_state": {"method": "r²SCAN+rVV10", "program": "dft", "energy_above_hull_meV_per_atom": 77, "magnetic_order": "none"}, "notes_on_the_results": {"notes": ["The sums over the Fermi surface are at 300 K, without spin–orbit coupling. The plasma frequency is Drude's, unscreened. All electrons are taken to have one mean free path λ, which isn't calculated. Correlations that make electrons heavier are left out. The figures below failed a check, so they are only a guide, and aren't given as values.", "The plasma frequency is 0.92 eV in the ab plane and 0.08 along c, with a root mean square of 0.75. The root-mean-square velocity is 6.51 × 10⁵ m/s. On their own k-mesh, these sums have 0.014 states per eV and atom at the Fermi level.", "The resistivity times λ is 431 × 10⁻¹⁶ Ω m² in the ab plane and 24000 along c, with a harmonic mean of 641. A product of over 999 isn't given as a value, since it is only rough, and the k-mesh's noise can make it far too low.", "With under 0.02 states per eV and atom at the Fermi level the sums are unsure, since the k-meshes may miss or misjudge such small pockets of carriers. The valence and conduction bands overlap by next to nothing, if at all, so the number of carriers depends strongly on the temperature.", "A plasma frequency under 0.2 eV may be mostly the k-mesh's noise.", "These figures fail our check of the slopes at some points, where the interpolated ones are about 9% too shallow.", "The remaining notes are on the crystal's structure and ground state.", "The ground state's bands, in r²SCAN+rVV10, touch or overlap only slightly, and that functional can close a real gap."]}, "run_times": {"this_property": ["r²SCAN+rVV10 single point with band energies (10 atoms, 98 k-points, bands at 40 k-points): 23 s on 4 vCPUs (AMD EPYC).", "r²SCAN+rVV10 single point with band energies, 17 runs (10 atoms, 98 k-points): from 14 s (bands at 84 k-points) to 76 s (bands at 1,844 k-points) on 16 vCPUs (AMD EPYC), summing to 13 min.", "BoltzTraP2, band interpolation and Boltzmann transport, 5 runs (10 atoms): from 3 s (6 bands, 40 irreducible k-points) to 14 s (6 bands, 1,309 irreducible k-points) on 4 vCPUs (Intel Xeon), summing to 29 s.", "BoltzTraP2, band interpolation and Boltzmann transport, 2 runs (10 atoms, 6 bands): 63 s (3,440 irreducible k-points) and 7.2 min (9,216 irreducible k-points) on 32 vCPUs (Intel Xeon).", "Together these used 7.9 vCPU-hours."]}}